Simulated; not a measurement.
{"subject": "Diffusion of Al's own atoms along the Σ5 (001) twist boundary of Al (fcc)", "series": ["Solutes and the host's own atoms diffusing along the Σ5 (001) twist boundary of Al (fcc), in which the moving element changes", "Diffusion of the host's own atoms along grain boundaries of Al (fcc), in which the boundary changes", "Diffusion of the host's own atoms along the Σ5 (001) twist boundary of metals, in which the host changes"], "method": "Plane-wave PAW r²SCAN, at a cutoff of 300 eV, with no spin–orbit coupling, zero-point energy, tunnelling or entropy. The periodic cell has 150 sites and one defect, 8.9 Å from its images. Its size is fixed, as are the atoms at its second boundary, 16.3 Å away on one side and 14.2 Å on the other side. The perfect crystal's cell has 108 sites, and meshes that are about as dense. A learned potential proposed the defect's forms and the hops between them, some of several atoms at once, within about 4.5 Å of the boundary. An optimiser of ours then relaxed on r²SCAN's forces the forms that might be lowest, and the forms and saddles of the lowest routes, aiming at 0.03 eV/Å, on 5 k-points and with a Gaussian smearing of 0.25 eV. Those runs had no spin. Hops in which atoms pass from site to site in a ring round the cell were left out. Each relaxed hop was traced from end to end, in steps that move no atom by more than about 1 Å, so a short one may have no points but its ends and its top. No frequencies were calculated. Each energy is a single point on 24 k-points, with a search for lower electronic states, extrapolated from a smearing of 0.15 eV. There the program solves a few k-points and interpolates to the rest, and the search's trials take a coarser mesh. The other methods are such single points on r²SCAN's deciding structures, on 24 k-points, scaled to their own volume of Al: PBEsol (300 eV, lengths × 1.0048) and RPBE (300 eV, lengths × 1.0177). Lengths, charges and moments are r²SCAN's. A route is a chain of hops that carries the defect on without end, at least partly along the named direction, and its migration barrier is its highest point over that defect's lowest form. An activation energy adds the cost of forming that defect, with the host's atoms taken from or given to the perfect crystal.", "known_errors": "In random cases without a gap, a second search, twice as hard and on another potential, changed the easiest direction's value by 0.03 eV on average (2% of the mean value), and by over 0.1 eV in 4 of 32, and the other direction's by 0.02 eV on average (1% of the mean value), and by over 0.1 eV in 3 of 32. In tests, mostly of metals' grain boundaries, a new search in a cell of about twice the area changed the easiest direction's value by 0.15 eV on average (8% of the mean value), and by over 0.1 eV in 7 of 12, and the other direction's by 0.13 eV on average (6% of the mean value), and by over 0.1 eV in 3 of 11. One ordered boundary or interface at 0 K isn't a real one, which is more disordered and has many routes.", "lab_check": "This sort missed its lab check, of activation energies in metals. Differences between guests in one metal were off by 0.41 eV, or 148% of their measured size. Differences between metals' self-diffusion were off by 0.50 eV, or 54% of their measured size. Most guests' measurements are of the triple product, which includes segregation, and were compared with the route's top over the guest in the perfect crystal. The median of three of our higher-energy boundaries stood for a polycrystal. Each was taken in its easiest direction, though a real polycrystal needs the harder ones too.", "clean_boundary": {"method": "r²SCAN", "crystal": "fcc", "sigma": 5, "disorientation_deg": 36.87, "energy_J_m2": 0.483, "excess_volume_A": 0.28, "work_of_separation_J_m2": 1.65, "roomiest_hole_radius_A": 2.11, "roomiest_hole_radius_in_the_bulk_A": 2.0, "repeat_in_coincidence_cells": 1, "found_by": "A search of 1,815 trials on interatomic potentials, ranked by the learned PET-MAD, varied the grains' slide, the boundary's number of atoms and its repeat, at the crystal's composition. r²SCAN relaxed the lowest candidates, and this is the lowest of those that ended soundly, or the simplest that ties with it."}, "in_the_perfect_crystal": [{"defect": "the Al vacancy", "searched": {"PET-MAD": {"starts": 5, "forms": 1, "paths": 1}, "r²SCAN": {"forms": 1, "paths": 1}}, "forms": [{"form": "A", "emptiest_Al_site_before_it_was_emptied": {"neighbours_A": {"Al": [2.82, 2.82, 2.82, 2.82, 2.82, 2.82, 2.82, 2.82, 2.82, 2.82, 2.82, 2.82]}, "next_atom_beyond_those_A": 3.99, "Voronoi_volume_A3": 15.9}, "nearest_atom_to_that_site_now_A": 2.78, "over_the_lowest_form_eV": {"r²SCAN": 0.0}}], "formation_energy_eV": {"r²SCAN": 0.74, "PBEsol": 0.76, "RPBE": 0.65}, "main_hops": [{"hop": 1, "between_forms": ["A", "A"], "atoms_that_move_A": [["Al", 2.74]], "Al_at_the_top": {"neighbours_A": {"Al": [2.58, 2.59, 2.59, 2.59, 3.06, 3.06, 3.06, 3.06]}, "next_atom_beyond_those_A": 3.7, "Voronoi_volume_A3": 19.9}, "top_over_its_two_ends_eV": {"r²SCAN": [0.77, 0.77]}, "top_over_the_lowest_form_eV": {"r²SCAN": 0.77}}], "lowest_route_in_any_direction": {"hops_in_a_repeat": 1, "repeat_A": 2.83, "highest_hop": 1, "migration_barrier_eV": {"r²SCAN": 0.77, "PBEsol": 0.63, "RPBE": 0.6}}}, {"defect": "the Al interstitial", "searched": {"PET-MAD": {"starts": 32, "forms": 1, "paths": 62}, "r²SCAN": {"forms": 1, "paths": 1, "further_tops_looked_at": 1}}, "forms": [{"form": "A", "Al_atom_farthest_off_a_site": {"neighbours_A": {"Al": [2.35, 2.48, 2.49, 2.49, 2.49, 2.78, 2.93, 2.93, 2.94, 2.95]}, "next_atom_beyond_those_A": 4.03, "Voronoi_volume_A3": 14.0, "from_the_nearest_Al_site_A": 1.18}, "host_atoms_well_off_their_sites": 2, "over_the_lowest_form_eV": {"r²SCAN": 0.0}}], "formation_energy_eV": {"r²SCAN": 3.59, "PBEsol": 3.03, "RPBE": 2.84}, "main_hops": [{"hop": 1, "between_forms": ["A", "A"], "atoms_that_move_A": [["Al", 1.16], ["Al", 0.9], ["Al", 0.9]], "Al_at_the_top": {"neighbours_A": {"Al": [2.39, 2.39, 2.47, 2.47, 2.58, 2.58, 2.87, 2.88]}, "next_atom_beyond_those_A": 3.49, "Voronoi_volume_A3": 14.0}, "top_over_its_two_ends_eV": {"r²SCAN": [0.14, 0.14]}, "top_over_the_lowest_form_eV": {"r²SCAN": 0.14}}], "lowest_route_in_any_direction": {"hops_in_a_repeat": 2, "repeat_A": 3.99, "highest_hop": 1, "migration_barrier_eV": {"r²SCAN": 0.14, "PBEsol": 0.11, "RPBE": 0.11}}}], "at_the_boundary": [{"defect": "the Al vacancy", "searched": {"PET-MAD": {"starts": 52, "forms": 30, "paths": 180}, "r²SCAN": {"forms": 15, "paths": 8, "further_tops_looked_at": 31}}, "forms": [{"form": "A", "emptiest_Al_site_before_it_was_emptied": {"height_A": 1.22, "neighbours_A": {"Al": [2.61, 2.76, 2.78, 2.78, 2.78, 2.79, 2.79, 2.83, 2.88, 2.92]}, "next_atom_beyond_those_A": 3.61, "Voronoi_volume_A3": 16.9}, "nearest_atom_to_that_site_now_A": 1.68, "host_atoms_well_off_their_sites": 1, "over_the_lowest_form_eV": {"r²SCAN": 0.0}}, {"form": "B", "emptiest_Al_site_before_it_was_emptied": {"height_A": 1.22, "neighbours_A": {"Al": [2.62, 2.76, 2.78, 2.78, 2.78, 2.79, 2.79, 2.83, 2.88, 2.9]}, "next_atom_beyond_those_A": 3.64, "Voronoi_volume_A3": 16.9}, "nearest_atom_to_that_site_now_A": 1.61, "host_atoms_well_off_their_sites": 1, "over_the_lowest_form_eV": {"r²SCAN": 0.01}}, {"form": "C", "emptiest_Al_site_before_it_was_emptied": {"height_A": 1.22, "neighbours_A": {"Al": [2.62, 2.76, 2.78, 2.78, 2.78, 2.79, 2.8, 2.83, 2.88, 2.89]}, "next_atom_beyond_those_A": 3.64, "Voronoi_volume_A3": 16.9}, "nearest_atom_to_that_site_now_A": 1.63, "host_atoms_well_off_their_sites": 1, "over_the_lowest_form_eV": {"r²SCAN": 0.02}}, {"form": "D", "emptiest_Al_site_before_it_was_emptied": {"height_A": 1.22, "neighbours_A": {"Al": [2.61, 2.76, 2.78, 2.78, 2.79, 2.79, 2.79, 2.82, 2.88, 2.92]}, "next_atom_beyond_those_A": 3.58, "Voronoi_volume_A3": 16.9}, "nearest_atom_to_that_site_now_A": 1.74, "host_atoms_well_off_their_sites": 1, "over_the_lowest_form_eV": {"r²SCAN": 0.03}}, {"form": "E", "emptiest_Al_site_before_it_was_emptied": {"height_A": 1.21, "neighbours_A": {"Al": [2.62, 2.76, 2.78, 2.78, 2.79, 2.79, 2.8, 2.83, 2.88, 2.92]}, "next_atom_beyond_those_A": 3.56, "Voronoi_volume_A3": 17.0}, "nearest_atom_to_that_site_now_A": 1.78, "host_atoms_well_off_their_sites": 1, "over_the_lowest_form_eV": {"r²SCAN": 0.04}}, {"form": "F", "emptiest_Al_site_before_it_was_emptied": {"height_A": 1.22, "neighbours_A": {"Al": [2.61, 2.76, 2.78, 2.78, 2.78, 2.79, 2.79, 2.83, 2.88, 2.92]}, "next_atom_beyond_those_A": 3.61, "Voronoi_volume_A3": 16.9}, "nearest_atom_to_that_site_now_A": 2.26, "over_the_lowest_form_eV": {"r²SCAN": 0.05}}, {"form": "G", "emptiest_Al_site_before_it_was_emptied": {"height_A": 1.21, "neighbours_A": {"Al": [2.62, 2.76, 2.78, 2.78, 2.79, 2.79, 2.8, 2.83, 2.88, 2.92]}, "next_atom_beyond_those_A": 3.56, "Voronoi_volume_A3": 17.0}, "nearest_atom_to_that_site_now_A": 2.27, "over_the_lowest_form_eV": {"r²SCAN": 0.06}}, {"form": "H", "emptiest_Al_site_before_it_was_emptied": {"height_A": 1.22, "neighbours_A": {"Al": [2.62, 2.76, 2.78, 2.78, 2.78, 2.79, 2.79, 2.83, 2.88, 2.9]}, "next_atom_beyond_those_A": 3.64, "Voronoi_volume_A3": 16.9}, "nearest_atom_to_that_site_now_A": 2.24, "over_the_lowest_form_eV": {"r²SCAN": 0.07}}, {"form": "I", "emptiest_Al_site_before_it_was_emptied": {"height_A": 1.21, "neighbours_A": {"Al": [2.62, 2.77, 2.78, 2.79, 2.79, 2.79, 2.8, 2.83, 2.89, 2.9]}, "next_atom_beyond_those_A": 3.56, "Voronoi_volume_A3": 17.0}, "nearest_atom_to_that_site_now_A": 1.73, "host_atoms_well_off_their_sites": 1, "over_the_lowest_form_eV": {"r²SCAN": 0.07}}, {"form": "J", "emptiest_Al_site_before_it_was_emptied": {"height_A": 1.21, "neighbours_A": {"Al": [2.62, 2.77, 2.78, 2.79, 2.79, 2.79, 2.8, 2.83, 2.89, 2.9]}, "next_atom_beyond_those_A": 3.56, "Voronoi_volume_A3": 17.0}, "nearest_atom_to_that_site_now_A": 2.28, "over_the_lowest_form_eV": {"r²SCAN": 0.09}}, {"form": "K", "emptiest_Al_site_before_it_was_emptied": {"height_A": 3.2, "neighbours_A": {"Al": [2.78, 2.79, 2.79, 2.79, 2.79, 2.79, 2.8, 2.8, 2.84, 2.84, 2.84, 2.85]}, "next_atom_beyond_those_A": 3.93, "Voronoi_volume_A3": 15.7}, "nearest_atom_to_that_site_now_A": 2.71, "over_the_lowest_form_eV": {"r²SCAN": 0.11}}, {"form": "L", "emptiest_Al_site_before_it_was_emptied": {"height_A": 3.2, "neighbours_A": {"Al": [2.78, 2.78, 2.79, 2.79, 2.79, 2.8, 2.8, 2.8, 2.84, 2.84, 2.84, 2.85]}, "next_atom_beyond_those_A": 3.93, "Voronoi_volume_A3": 15.7}, "nearest_atom_to_that_site_now_A": 2.71, "over_the_lowest_form_eV": {"r²SCAN": 0.11}}], "formation_energy_eV": {"r²SCAN": 0.49, "PBEsol": 0.5, "RPBE": 0.44}, "main_hops": [{"hop": 1, "between_forms": ["B", "H"], "atoms_that_move_A": [["Al", 1.04]], "Al_at_the_top": {"height_A": 1.0, "neighbours_A": {"Al": [2.63, 2.68, 2.74, 2.82, 2.83, 2.89, 3.02, 3.15, 3.15, 3.19, 3.32]}, "next_atom_beyond_those_A": 3.47, "Voronoi_volume_A3": 18.8}, "top_over_its_two_ends_eV": {"r²SCAN": [0.06, 0.0]}, "top_over_the_lowest_form_eV": {"r²SCAN": 0.07}}, {"hop": 2, "between_forms": ["A", "G"], "atoms_that_move_A": [["Al", 1.44]], "Al_at_the_top": {"height_A": 1.02, "neighbours_A": {"Al": [2.62, 2.66, 2.71, 2.76, 2.89, 2.91, 3.16, 3.17, 3.21, 3.26, 3.26, 3.34, 3.42]}, "next_atom_beyond_those_A": 4.15, "Voronoi_volume_A3": 18.6}, "top_over_its_two_ends_eV": {"r²SCAN": [0.11, 0.05]}, "top_over_the_lowest_form_eV": {"r²SCAN": 0.11}}, {"hop": 3, "between_forms": ["D", "J"], "atoms_that_move_A": [["Al", 1.56]], "Al_at_the_top": {"height_A": 1.05, "neighbours_A": {"Al": [2.61, 2.65, 2.7, 2.75, 2.9, 2.91, 3.17, 3.18, 3.22, 3.29, 3.3, 3.38, 3.41]}, "next_atom_beyond_those_A": 4.14, "Voronoi_volume_A3": 18.8}, "top_over_its_two_ends_eV": {"r²SCAN": [0.12, 0.07]}, "top_over_the_lowest_form_eV": {"r²SCAN": 0.16}}, {"hop": 4, "between_forms": ["D", "C"], "atoms_that_move_A": [["Al", 2.1], ["Al", 1.45], ["Al", 1.18]], "Al_at_the_top": {"height_A": 0.01, "neighbours_A": {"Al": [2.79, 2.79, 2.83, 2.85, 2.95, 2.96, 3.07, 3.08]}, "next_atom_beyond_those_A": 3.47, "Voronoi_volume_A3": 20.6}, "top_over_its_two_ends_eV": {"r²SCAN": [0.14, 0.16]}, "top_over_the_lowest_form_eV": {"r²SCAN": 0.18}}, {"hop": 5, "between_forms": ["B", "F"], "atoms_that_move_A": [["Al", 2.0], ["Al", 1.45]], "Al_at_the_top": {"height_A": 0.02, "neighbours_A": {"Al": [2.78, 2.79, 2.83, 2.86, 2.95, 2.95, 3.06, 3.09]}, "next_atom_beyond_those_A": 3.45, "Voronoi_volume_A3": 20.6}, "top_over_its_two_ends_eV": {"r²SCAN": [0.16, 0.13]}, "top_over_the_lowest_form_eV": {"r²SCAN": 0.18}}, {"hop": 6, "between_forms": ["H", "G"], "atoms_that_move_A": [["Al", 1.9]], "Al_at_the_top": {"height_A": 0.01, "neighbours_A": {"Al": [2.78, 2.79, 2.83, 2.84, 2.95, 2.98, 3.06, 3.08]}, "next_atom_beyond_those_A": 3.48, "Voronoi_volume_A3": 20.6}, "top_over_its_two_ends_eV": {"r²SCAN": [0.13, 0.14]}}, {"hop": 7, "between_forms": ["C", "J"], "atoms_that_move_A": [["Al", 2.05], ["Al", 1.21]], "Al_at_the_top": {"height_A": 0.01, "neighbours_A": {"Al": [2.78, 2.78, 2.83, 2.84, 2.97, 2.97, 3.09, 3.12]}, "next_atom_beyond_those_A": 3.46, "Voronoi_volume_A3": 20.7}, "top_over_its_two_ends_eV": {"r²SCAN": [0.14]}, "top_over_the_lowest_form_eV": {"r²SCAN": 0.23}}], "lowest_route_along_[310]": {"hops_in_a_repeat": 5, "repeat_A": {"[310]": 6.32, "[-130]": 0.0}, "highest_hop": 6, "migration_barrier_eV": {"r²SCAN": 0.2, "PBEsol": 0.09, "RPBE": 0.09}}, "lowest_route_along_[-130]": {"hops_in_a_repeat": 3, "repeat_A": {"[310]": 0.0, "[-130]": 6.32}, "highest_hop": 7, "migration_barrier_eV": {"r²SCAN": 0.23, "PBEsol": 0.11, "RPBE": 0.12}}}, {"defect": "the Al interstitial", "searched": {"PET-MAD": {"starts": 198, "forms": 41, "paths": 1519}, "r²SCAN": {"forms": 11, "paths": 5, "further_tops_looked_at": 54}}, "forms": [{"form": "A", "Al_atom_farthest_off_a_site": {"height_A": 0.69, "neighbours_A": {"Al": [2.66, 2.69, 2.7, 2.77, 2.79, 2.8, 2.8, 2.8, 2.81, 2.9, 2.94]}, "next_atom_beyond_those_A": 3.83, "Voronoi_volume_A3": 16.0, "from_the_nearest_Al_site_A": 1.31}, "host_atoms_well_off_their_sites": 6, "over_the_lowest_form_eV": {"r²SCAN": 0.0}}, {"form": "B", "Al_atom_farthest_off_a_site": {"height_A": 1.0, "neighbours_A": {"Al": [2.58, 2.58, 2.59, 2.68, 2.68, 2.77, 2.78, 2.88, 2.89]}, "next_atom_beyond_those_A": 3.43, "Voronoi_volume_A3": 16.0, "from_the_nearest_Al_site_A": 1.32}, "host_atoms_well_off_their_sites": 6, "over_the_lowest_form_eV": {"r²SCAN": 0.0}}, {"form": "C", "Al_atom_farthest_off_a_site": {"height_A": 0.99, "neighbours_A": {"Al": [2.58, 2.58, 2.59, 2.68, 2.68, 2.77, 2.77, 2.88, 2.88]}, "next_atom_beyond_those_A": 3.43, "Voronoi_volume_A3": 16.0, "from_the_nearest_Al_site_A": 1.32}, "host_atoms_well_off_their_sites": 6, "over_the_lowest_form_eV": {"r²SCAN": 0.0}}, {"form": "D", "Al_atom_farthest_off_a_site": {"height_A": 0.62, "neighbours_A": {"Al": [2.5, 2.62, 2.63, 2.63, 2.63, 2.68, 2.86, 2.91, 2.94]}, "next_atom_beyond_those_A": 3.45, "Voronoi_volume_A3": 15.8, "from_the_nearest_Al_site_A": 1.75}, "host_atoms_well_off_their_sites": 6, "over_the_lowest_form_eV": {"r²SCAN": 0.12}}, {"form": "E", "Al_atom_farthest_off_a_site": {"height_A": 0.59, "neighbours_A": {"Al": [2.5, 2.55, 2.58, 2.63, 2.69, 2.7, 2.73, 2.77, 2.95]}, "next_atom_beyond_those_A": 3.28, "Voronoi_volume_A3": 15.3, "from_the_nearest_Al_site_A": 1.59}, "host_atoms_well_off_their_sites": 2, "over_the_lowest_form_eV": {"r²SCAN": 0.14}}, {"form": "F", "Al_atom_farthest_off_a_site": {"height_A": 0.61, "neighbours_A": {"Al": [2.5, 2.61, 2.62, 2.63, 2.63, 2.69, 2.87, 2.89, 2.95]}, "next_atom_beyond_those_A": 3.41, "Voronoi_volume_A3": 15.8, "from_the_nearest_Al_site_A": 1.81}, "host_atoms_well_off_their_sites": 6, "over_the_lowest_form_eV": {"r²SCAN": 0.15}}], "formation_energy_eV": {"r²SCAN": 1.19, "PBEsol": 0.98, "RPBE": 0.94}, "main_hops": [{"hop": 1, "between_forms": ["D", "F"], "atoms_that_move_A": [["Al", 1.35]], "Al_at_the_top": {"height_A": 0.94, "neighbours_A": {"Al": [2.53, 2.56, 2.58, 2.6, 2.6, 2.85, 2.99, 3.01, 3.06, 3.16]}, "next_atom_beyond_those_A": 3.58, "Voronoi_volume_A3": 16.3}, "top_over_its_two_ends_eV": {"r²SCAN": [0.08, 0.05]}}, {"hop": 2, "between_forms": ["A", "D"], "atoms_that_move_A": [["Al", 1.32], ["Al", 1.07], ["Al", 0.9]], "Al_at_the_top": {"height_A": 0.86, "neighbours_A": {"Al": [2.56, 2.57, 2.58, 2.6, 2.71, 2.77, 2.8, 2.91]}, "next_atom_beyond_those_A": 3.3, "Voronoi_volume_A3": 16.1}, "top_over_its_two_ends_eV": {"r²SCAN": [0.08]}}, {"hop": 3, "between_forms": ["A", "F"], "atoms_that_move_A": [["Al", 1.84], ["Al", 1.82], ["Al", 1.49]], "Al_at_the_top": {"height_A": 1.36, "neighbours_A": {"Al": [2.55, 2.56, 2.66, 2.71, 2.72, 2.75, 2.79, 2.8, 2.9, 3.02]}, "next_atom_beyond_those_A": 3.51, "Voronoi_volume_A3": 15.8}, "top_over_its_two_ends_eV": {"r²SCAN": [0.1]}}], "lowest_route_along_[310]": {"highest_hop": 3, "migration_barrier_eV": {"r²SCAN": 0.25, "PBEsol": 0.2, "RPBE": 0.2}}, "lowest_route_along_[-130]": {"highest_hop": 3}}], "result": {"in the perfect crystal": {"carried_in_r²SCAN_by": "the Al vacancy", "activation_energy_eV": {"r²SCAN": 1.52, "PBEsol": 1.39, "RPBE": 1.24}}, "along [310]": {"carried_in_r²SCAN_by": "the Al vacancy", "activation_energy_eV": {"r²SCAN": 0.69, "PBEsol": 0.58, "RPBE": 0.54}}, "along [-130]": {"carried_in_r²SCAN_by": "the Al vacancy", "activation_energy_eV": {"r²SCAN": 0.72, "PBEsol": 0.61, "RPBE": 0.56}}, "easiest_direction_less_the_perfect_crystal_eV": {"r²SCAN": -0.82, "PBEsol": -0.81, "RPBE": -0.71}, "agreement": "The methods agree on the sign. In r²SCAN, PBEsol and RPBE the activation energy is lower along the boundary. They span 0.11 eV, or 13% of the largest.", "log10_rates": {"about": "The common logarithm of (kT/h) exp(−E/kT), per second, with that activation energy as E. The prefactor is assumed, and entropies and correlation are left out, so it may be off by a few powers of ten.", "at_100_C": {"easiest direction": {"r²SCAN": 3.6, "PBEsol": 5.1, "RPBE": 5.6, "spread": 2.0}, "perfect crystal": {"r²SCAN": -7.6, "PBEsol": -5.9, "RPBE": -3.9, "spread": 3.7}}, "at_400_C": {"easiest direction": {"r²SCAN": 8.0, "PBEsol": 8.8, "RPBE": 9.1, "spread": 1.1}, "perfect crystal": {"r²SCAN": 1.8, "PBEsol": 2.7, "RPBE": 3.9, "spread": 2.1}}}}, "structures": {"of": "the Al vacancy, at the boundary, relaxed in r²SCAN", "cell_A": [[6.3161, 6.3161, 0.0], [-6.3161, 6.3161, 0.0], [0.5753, -1.768, 30.5268]], "boundary_at_z_A": 15.26, "symbols": "Al Al Al Al Al Al Al Al Al Al Al Al Al Al Al Al Al Al Al Al Al Al Al Al Al Al Al Al Al Al Al Al Al Al Al Al Al Al Al Al Al Al Al Al Al Al Al Al Al Al Al Al Al Al Al Al Al Al Al Al Al Al Al Al Al Al Al Al Al Al Al Al Al Al Al Al Al Al Al Al Al Al Al Al Al Al Al Al Al Al Al Al Al Al Al Al Al Al Al Al Al Al Al Al Al Al Al Al Al Al Al Al Al Al Al Al Al Al Al Al Al Al Al Al Al Al Al Al Al Al Al Al Al Al Al Al Al Al Al Al Al Al Al Al Al Al Al Al Al", "lowest_form_A": [[0.3, 0.97, 0.21], [5.33, 3.44, 0.22], [4.14, 6.01, 0.22], [2.87, 2.16, 0.22], [6.62, 2.32, 28.31], [2.77, 1.04, 28.31], [1.58, -1.52, 28.32], [4.05, 3.51, 28.32], [5.33, -0.23, 28.62], [2.16, 2.95, 30.45], [0.3, 7.29, 0.21], [5.33, 9.76, 0.22], [4.14, 12.32, 0.22], [2.87, 8.47, 0.22], [6.62, 8.64, 28.31], [2.77, 7.36, 28.31], [1.58, 4.8, 28.32], [4.05, 9.82, 28.32], [5.33, 6.08, 28.62], [2.16, 9.26, 30.45], [0.95, 2.83, 2.14], [6.03, 5.33, 2.13], [2.2, 0.25, 2.13], [3.45, 4.08, 2.14], [4.74, 1.54, 2.22], [2.83, 2.14, 4.16], [5.37, 3.42, 4.16], [4.11, 5.93, 4.16], [0.33, 0.89, 4.16], [1.58, 4.68, 4.16], [4.74, 1.49, 6.16], [3.48, 4.01, 6.16], [0.94, 2.76, 6.16], [2.22, 0.23, 6.16], [6.0, 5.29, 6.16], [5.38, 3.36, 8.15], [4.11, -0.43, 8.16], [2.85, 2.1, 8.16], [0.32, 0.84, 8.15], [1.58, 4.62, 8.16], [4.76, 1.44, 10.16], [6.0, 5.25, 10.16], [2.22, 0.18, 10.16], [0.95, 2.69, 10.15], [3.49, 3.98, 10.15], [1.59, 4.54, 12.14], [2.87, 2.06, 12.13], [4.14, -0.42, 12.2], [5.36, 3.31, 12.19], [0.28, 0.83, 12.19], [2.12, 0.22, 14.06], [2.16, 3.16, 14.46], [5.94, 5.12, 14.14], [4.72, 1.56, 14.31], [1.55, 5.0, 16.38], [2.84, 1.17, 16.42], [5.31, -0.12, 16.46], [4.12, 3.73, 16.28], [6.52, 2.38, 16.5], [3.43, -0.77, 18.37], [0.93, 0.49, 18.34], [2.18, 3.05, 18.36], [5.98, 4.3, 18.37], [4.68, 1.79, 18.42], [5.33, -0.15, 20.37], [4.07, 3.65, 20.38], [6.6, 2.38, 20.38], [2.8, 1.11, 20.37], [1.56, 4.9, 20.38], [4.7, 1.72, 22.38], [3.44, -0.81, 22.38], [5.97, 4.25, 22.38], [0.91, 0.46, 22.38], [2.18, 2.98, 22.39], [5.34, -0.2, 24.38], [4.08, 3.59, 24.39], [2.8, 1.06, 24.39], [6.59, 2.34, 24.39], [1.55, 4.87, 24.39], [2.18, 2.94, 26.32], [0.89, 0.4, 26.4], [4.71, 1.65, 26.4], [5.96, 4.23, 26.41], [3.47, -0.85, 26.41], [0.95, 9.15, 2.14], [6.03, 11.64, 2.13], [2.2, 6.57, 2.13], [3.45, 10.39, 2.14], [4.74, 7.86, 2.21], [2.83, 8.46, 4.16], [5.36, 9.74, 4.16], [4.11, 12.25, 4.15], [0.33, 7.21, 4.15], [1.58, 10.99, 4.16], [4.74, 7.81, 6.16], [3.48, 10.33, 6.16], [0.95, 9.07, 6.16], [2.22, 6.55, 6.16], [6.0, 11.6, 6.16], [5.37, 9.68, 8.16], [4.11, 5.89, 8.15], [2.84, 8.42, 8.17], [0.32, 7.15, 8.16], [1.58, 10.94, 8.17], [4.73, 7.75, 10.16], [6.0, 11.55, 10.18], [2.2, 6.49, 10.17], [0.95, 9.02, 10.18], [3.49, 10.29, 10.18], [1.56, 10.92, 12.1], [2.87, 8.36, 12.15], [4.12, 5.82, 12.18], [5.38, 9.62, 12.18], [0.31, 7.08, 12.23], [3.41, 10.35, 14.03], [2.26, 6.34, 14.08], [1.04, 8.98, 14.07], [6.07, 11.3, 14.21], [4.75, 7.83, 14.29], [1.6, 11.18, 16.21], [2.79, 7.53, 16.38], [5.34, 6.23, 16.45], [4.16, 9.95, 16.46], [6.62, 8.72, 16.3], [3.44, 5.56, 18.36], [0.91, 6.82, 18.4], [2.18, 9.36, 18.38], [6.0, 10.59, 18.39], [4.71, 8.07, 18.41], [5.34, 6.16, 20.38], [4.08, 9.96, 20.38], [6.61, 8.68, 20.37], [2.81, 7.43, 20.38], [1.54, 11.22, 20.37], [4.7, 8.04, 22.38], [3.44, 5.51, 22.38], [5.97, 10.56, 22.38], [0.91, 6.78, 22.38], [2.18, 9.3, 22.38], [5.34, 6.12, 24.39], [4.08, 9.91, 24.39], [2.8, 7.37, 24.38], [6.59, 8.65, 24.39], [1.55, 11.18, 24.39], [2.18, 9.26, 26.32], [0.89, 6.72, 26.4], [4.71, 7.97, 26.4], [5.96, 10.55, 26.4], [3.47, 5.47, 26.41]], "top_of_the_easiest_route_A": [[0.3, 0.97, 0.21], [5.33, 3.44, 0.22], [4.14, 6.01, 0.22], [2.87, 2.16, 0.22], [6.62, 2.32, 28.31], [2.77, 1.04, 28.31], [1.58, -1.52, 28.32], [4.05, 3.51, 28.32], [5.33, -0.23, 28.62], [2.16, 2.95, 30.45], [0.3, 7.29, 0.21], [5.33, 9.76, 0.22], [4.14, 12.32, 0.22], [2.87, 8.47, 0.22], [6.62, 8.64, 28.31], [2.77, 7.36, 28.31], [1.58, 4.8, 28.32], [4.05, 9.82, 28.32], [5.33, 6.08, 28.62], [2.16, 9.26, 30.45], [0.93, 2.84, 2.14], [6.01, 5.34, 2.13], [2.19, 0.26, 2.14], [3.43, 4.08, 2.14], [4.72, 1.55, 2.22], [2.79, 2.16, 4.16], [5.32, 3.44, 4.16], [4.07, 5.95, 4.16], [0.29, 0.91, 4.16], [1.54, 4.69, 4.16], [4.67, 1.52, 6.16], [3.41, 4.04, 6.17], [0.88, 2.78, 6.16], [2.15, 0.26, 6.17], [5.94, 5.31, 6.16], [5.29, 3.4, 8.16], [4.02, -0.39, 8.16], [2.76, 2.14, 8.16], [0.24, 0.87, 8.16], [1.5, 4.66, 8.17], [4.64, 1.48, 10.17], [5.88, 5.28, 10.16], [2.1, 0.22, 10.17], [0.84, 2.74, 10.18], [3.39, 4.02, 10.18], [1.45, 4.66, 12.11], [2.76, 2.1, 12.14], [3.99, -0.43, 12.2], [5.27, 3.34, 12.18], [0.18, 0.83, 12.19], [3.31, 4.06, 14.06], [2.06, 0.2, 14.1], [0.89, 2.77, 14.04], [5.98, 5.03, 14.2], [4.61, 1.5, 14.25], [1.68, 4.8, 16.23], [2.93, 1.14, 16.44], [5.54, 0.04, 16.46], [4.44, 3.52, 16.36], [3.56, -0.79, 18.36], [1.03, 0.44, 18.4], [2.31, 3.02, 18.36], [6.11, 4.24, 18.38], [4.84, 1.76, 18.43], [5.42, -0.18, 20.39], [4.16, 3.63, 20.39], [6.71, 2.35, 20.38], [2.9, 1.1, 20.38], [1.63, 4.88, 20.38], [4.77, 1.71, 22.38], [3.51, -0.82, 22.38], [6.04, 4.23, 22.38], [0.97, 0.44, 22.38], [2.25, 2.97, 22.38], [5.38, -0.21, 24.39], [4.12, 3.58, 24.39], [2.85, 1.04, 24.39], [6.63, 2.33, 24.39], [1.6, 4.85, 24.39], [2.2, 2.94, 26.32], [0.91, 0.4, 26.4], [4.73, 1.64, 26.4], [5.98, 4.22, 26.4], [3.49, -0.85, 26.41], [0.93, 9.15, 2.14], [6.01, 11.65, 2.13], [2.19, 6.58, 2.14], [3.43, 10.4, 2.14], [4.72, 7.87, 2.22], [2.79, 8.48, 4.16], [5.32, 9.76, 4.16], [4.07, 12.27, 4.16], [0.28, 7.22, 4.16], [1.54, 11.01, 4.16], [4.68, 7.84, 6.16], [3.41, 10.36, 6.16], [0.88, 9.1, 6.16], [2.15, 6.57, 6.16], [5.94, 11.63, 6.17], [5.29, 9.71, 8.16], [4.02, 5.93, 8.16], [2.76, 8.45, 8.16], [0.24, 7.19, 8.16], [1.5, 10.97, 8.16], [4.63, 7.81, 10.17], [5.9, 11.6, 10.18], [2.12, 6.54, 10.17], [0.85, 9.05, 10.17], [3.38, 10.34, 10.16], [1.44, 10.93, 12.11], [2.71, 8.41, 12.17], [4.02, 5.93, 12.2], [5.22, 9.66, 12.18], [0.17, 7.18, 12.23], [3.13, 10.22, 14.1], [2.03, 6.57, 14.12], [0.69, 8.79, 15.27], [5.8, 11.46, 14.16], [4.7, 7.79, 14.32], [1.65, 11.2, 16.3], [2.91, 7.48, 16.43], [5.4, 6.18, 16.5], [4.3, 10.02, 16.42], [6.68, 8.62, 16.52], [3.52, 5.5, 18.34], [1.04, 6.81, 18.37], [2.27, 9.34, 18.32], [6.11, 10.61, 18.38], [4.78, 8.06, 18.44], [5.42, 6.13, 20.37], [4.15, 9.94, 20.37], [6.7, 8.67, 20.37], [2.9, 7.4, 20.38], [1.65, 11.19, 20.38], [4.77, 8.02, 22.37], [3.51, 5.49, 22.38], [6.04, 10.54, 22.38], [0.98, 6.76, 22.39], [2.25, 9.28, 22.39], [5.38, 6.11, 24.38], [4.13, 9.89, 24.39], [2.85, 7.36, 24.39], [6.63, 8.64, 24.39], [1.6, 11.17, 24.39], [2.2, 9.25, 26.32], [0.91, 6.72, 26.4], [4.73, 7.96, 26.4], [5.98, 10.54, 26.4], [3.49, 5.46, 26.41]]}, "run_times": ["search for forms and paths on the learned potential PET-MAD, 2 runs (149 to 151 atoms): 661 to 9,068 s each on 16 vCPUs (AMD EPYC).", "r²SCAN relaxations of forms, paths and saddles in the DFT code, 48 runs (107 to 151 atoms): 49 to 778 s each on 8 vCPUs (AMD EPYC, Intel Xeon).", "search for forms and paths on the learned potential PET-MAD, 20 runs (107 to 151 atoms): 2 to 695 s each on 8 vCPUs (AMD EPYC, Intel Xeon).", "r²SCAN single point, with a search for lower electronic states, in the DFT code, 28 runs (149 to 151 atoms): 14 to 27 s each on one H100.", "PBEsol stresses of the perfect crystal, for its lattice, in the DFT code (1 atoms): 4 s on 16 vCPUs (AMD EPYC).", "PBEsol single point, with a search for lower electronic states, in the DFT code, 10 runs (149 to 151 atoms): 12 to 23 s each on one H100.", "RPBE stresses of the perfect crystal, for its lattice, in the DFT code (1 atoms): 4 s on 16 vCPUs (AMD EPYC).", "RPBE single point, with a search for lower electronic states, in the DFT code, 10 runs (149 to 151 atoms): 12 to 25 s each on one H100.", "r²SCAN single point, with a search for lower electronic states, in the DFT code (150 atoms): 220 s on 16 vCPUs (Intel Xeon).", "PBEsol single point, with a search for lower electronic states, in the DFT code (150 atoms): 93 s on 16 vCPUs (AMD EPYC).", "RPBE single point, with a search for lower electronic states, in the DFT code (150 atoms): 165 s on 16 vCPUs (Intel Xeon).", "r²SCAN single point, with a search for lower electronic states, in the DFT code, 5 runs (107 to 109 atoms): 74 to 95 s each on 8 vCPUs (AMD EPYC).", "PBEsol single point, with a search for lower electronic states, in the DFT code, 5 runs (107 to 109 atoms): 36 to 44 s each on 8 vCPUs (AMD EPYC).", "RPBE single point, with a search for lower electronic states, in the DFT code, 5 runs (107 to 109 atoms): 38 to 50 s each on 8 vCPUs (AMD EPYC)."]}